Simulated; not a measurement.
{"series": "Wet etching by OH⁻, with 2 further water molecules: MH₂ with two M′H₃ groups, one of which leaves", "what_changes": "the elements M and M′", "about": "These values are gathered from the members' own records, and the series may have further members that aren't given here. A pair of members is compared in the methods that have both. The methods disagree on it if two put it in opposite orders, each by more than any stated margin, and it's otherwise too close to tell if one is within that margin. Signs are counted likewise. A percentage is null where the mean size is within the margin. Agreement between methods doesn't show that they're right.", "quantities": [{"quantity": "the free-energy barrier at 25 °C, in kJ/mol, as the largest rise from the separate reactants, their complex or an intermediate", "methods_and_checks": ["Each cluster is a free molecule, whose name gives the bond that breaks after a dash, or as atoms 1 and 2 of its SMILES, and one step's rate isn't a film's etch rate. The functionals' values are def2-TZVPD single points by PySCF 2.15.1, in SMD water unless another continuum is named, on B3LYP-D4's structures, which a learned potential proposed, and with B3LYP-D4's vibrations. Any CCSD(T) is Psi4 1.11's DLPNO, with MP2's correction to the basis limit and ωB97M-V's solvation. The separate reactants are the cluster alone, and the etchant with its waters, each at 1 mol/L but for water, which is pure. Every method's barrier is along the path whose top is the lowest found by ωB97M-V, though it may start from a minimum beside that path, and every method's highest free energy is on that same path, which needn't be the lowest by the other methods. These calculations missed their check against measurements. ωB97M-V's barriers are 13 kJ/mol (17%) off on average for molecules in water, and order 49 of 53 clearly different pairs rightly, but its differences are about as far off as the measured ones are large. Against films' etch rates it's 27 kJ/mol (30%) off for Si, Ge and their compounds, and 44 (54%) too low for metals' oxides. It orders only 24 of 35 clear pairs of films rightly, and wrongly makes nitride faster than silica in dilute HF, and Ge slower than Si in H₂O₂.", "Water's own path also runs in such a bath, so a barrier above water's doesn't mean that this etchant slows the step."], "members": [{"member": "SiH₂(SiH₃)–SiH₃", "note": "Associative.", "ωB97M-V": 38.4, "PBE0-D3(BJ)": 42.7, "r²SCAN-D4": 41.1, "LC-ωPBE-D3(BJ)": 54.4, "CCSD(T)": 43.8, "ωB97M-V in C-PCM": 37.8}, {"member": "SiH₂(GeH₃)–GeH₃", "note": "Associative.", "ωB97M-V": 41.3, "PBE0-D3(BJ)": 45.6, "r²SCAN-D4": 42.2, "LC-ωPBE-D3(BJ)": 51.3, "ωB97M-V in C-PCM": 34.9}, {"member": "GeH₂(SiH₃)–SiH₃", "note": "Direct.", "ωB97M-V": 104.1, "PBE0-D3(BJ)": 102.8, "r²SCAN-D4": 103.3, "LC-ωPBE-D3(BJ)": 114.2, "CCSD(T)": 113.6, "ωB97M-V in C-PCM": 98.0}, {"member": "GeH₂(GeH₃)–GeH₃", "note": "Direct.", "ωB97M-V": 96.9, "PBE0-D3(BJ)": 94.1, "r²SCAN-D4": 83.7, "LC-ωPBE-D3(BJ)": 104.0, "ωB97M-V in C-PCM": 81.0}], "agreement": {"margin": 4.0, "all methods": {"on_each_member's_sign": {"agree": 4, "disagree": 0}, "on_each_pair's_order": {"agree": 5, "disagree": 0, "too_close_to_tell": 1}}, "PBE0-D3(BJ) against ωB97M-V": {"on_each_member's_sign": {"agree": 4, "disagree": 0}, "on_each_pair's_order": {"agree": 5, "disagree": 0, "too_close_to_tell": 1}, "mean_difference": 1.12, "mean_absolute_difference_as_percent_of_the_mean_size": 4.5, "mean_absolute_difference_in_changes_between_members_as_percent_of_their_mean_size": 10.6}, "r²SCAN-D4 against ωB97M-V": {"on_each_member's_sign": {"agree": 4, "disagree": 0}, "on_each_pair's_order": {"agree": 5, "disagree": 0, "too_close_to_tell": 1}, "mean_difference": -2.6, "mean_absolute_difference_as_percent_of_the_mean_size": 6.3, "mean_absolute_difference_in_changes_between_members_as_percent_of_their_mean_size": 19.5}, "LC-ωPBE-D3(BJ) against ωB97M-V": {"on_each_member's_sign": {"agree": 4, "disagree": 0}, "on_each_pair's_order": {"agree": 5, "disagree": 0, "too_close_to_tell": 1}, "mean_difference": 10.8, "mean_absolute_difference_as_percent_of_the_mean_size": 15.4, "mean_absolute_difference_in_changes_between_members_as_percent_of_their_mean_size": 10.6}, "ωB97M-V in C-PCM against ωB97M-V": {"on_each_member's_sign": {"agree": 4, "disagree": 0}, "on_each_pair's_order": {"agree": 5, "disagree": 0, "too_close_to_tell": 1}, "mean_difference": -7.25, "mean_absolute_difference_as_percent_of_the_mean_size": 10.3, "mean_absolute_difference_in_changes_between_members_as_percent_of_their_mean_size": 18.3}, "CCSD(T) against ωB97M-V": {"on_each_member's_sign": {"agree": 2, "disagree": 0}, "on_each_pair's_order": {"agree": 1, "disagree": 0}, "mean_difference": 7.45, "mean_absolute_difference_as_percent_of_the_mean_size": 10.5, "mean_absolute_difference_in_changes_between_members_as_percent_of_their_mean_size": 6.2}}}, {"quantity": "the path's highest free energy above the separate reactants at 25 °C, in kJ/mol", "methods_and_checks": ["Each cluster is a free molecule, whose name gives the bond that breaks after a dash, or as atoms 1 and 2 of its SMILES, and one step's rate isn't a film's etch rate. The functionals' values are def2-TZVPD single points by PySCF 2.15.1, in SMD water unless another continuum is named, on B3LYP-D4's structures, which a learned potential proposed, and with B3LYP-D4's vibrations. Any CCSD(T) is Psi4 1.11's DLPNO, with MP2's correction to the basis limit and ωB97M-V's solvation. The separate reactants are the cluster alone, and the etchant with its waters, each at 1 mol/L but for water, which is pure. Every method's barrier is along the path whose top is the lowest found by ωB97M-V, though it may start from a minimum beside that path, and every method's highest free energy is on that same path, which needn't be the lowest by the other methods. These calculations missed their check against measurements. ωB97M-V's barriers are 13 kJ/mol (17%) off on average for molecules in water, and order 49 of 53 clearly different pairs rightly, but its differences are about as far off as the measured ones are large. Against films' etch rates it's 27 kJ/mol (30%) off for Si, Ge and their compounds, and 44 (54%) too low for metals' oxides. It orders only 24 of 35 clear pairs of films rightly, and wrongly makes nitride faster than silica in dilute HF, and Ge slower than Si in H₂O₂.", "Water's own path also runs in such a bath, so a barrier above water's doesn't mean that this etchant slows the step."], "members": [{"member": "SiH₂(SiH₃)–SiH₃", "ωB97M-V": 38.4, "PBE0-D3(BJ)": 42.7, "r²SCAN-D4": 41.1, "LC-ωPBE-D3(BJ)": 54.4, "CCSD(T)": 43.8, "ωB97M-V in C-PCM": 37.8}, {"member": "SiH₂(GeH₃)–GeH₃", "ωB97M-V": 41.3, "PBE0-D3(BJ)": 45.6, "r²SCAN-D4": 42.2, "LC-ωPBE-D3(BJ)": 51.3, "ωB97M-V in C-PCM": 34.9}, {"member": "GeH₂(SiH₃)–SiH₃", "ωB97M-V": 104.1, "PBE0-D3(BJ)": 102.8, "r²SCAN-D4": 103.3, "LC-ωPBE-D3(BJ)": 114.2, "CCSD(T)": 113.6, "ωB97M-V in C-PCM": 98.0}, {"member": "GeH₂(GeH₃)–GeH₃", "ωB97M-V": 96.9, "PBE0-D3(BJ)": 94.1, "r²SCAN-D4": 83.7, "LC-ωPBE-D3(BJ)": 104.0, "ωB97M-V in C-PCM": 81.0}], "agreement": {"margin": 4.0, "all methods": {"on_each_member's_sign": {"agree": 4, "disagree": 0}, "on_each_pair's_order": {"agree": 5, "disagree": 0, "too_close_to_tell": 1}}, "PBE0-D3(BJ) against ωB97M-V": {"on_each_member's_sign": {"agree": 4, "disagree": 0}, "on_each_pair's_order": {"agree": 5, "disagree": 0, "too_close_to_tell": 1}, "mean_difference": 1.12, "mean_absolute_difference_as_percent_of_the_mean_size": 4.5, "mean_absolute_difference_in_changes_between_members_as_percent_of_their_mean_size": 10.6}, "r²SCAN-D4 against ωB97M-V": {"on_each_member's_sign": {"agree": 4, "disagree": 0}, "on_each_pair's_order": {"agree": 5, "disagree": 0, "too_close_to_tell": 1}, "mean_difference": -2.6, "mean_absolute_difference_as_percent_of_the_mean_size": 6.3, "mean_absolute_difference_in_changes_between_members_as_percent_of_their_mean_size": 19.5}, "LC-ωPBE-D3(BJ) against ωB97M-V": {"on_each_member's_sign": {"agree": 4, "disagree": 0}, "on_each_pair's_order": {"agree": 5, "disagree": 0, "too_close_to_tell": 1}, "mean_difference": 10.8, "mean_absolute_difference_as_percent_of_the_mean_size": 15.4, "mean_absolute_difference_in_changes_between_members_as_percent_of_their_mean_size": 10.6}, "ωB97M-V in C-PCM against ωB97M-V": {"on_each_member's_sign": {"agree": 4, "disagree": 0}, "on_each_pair's_order": {"agree": 5, "disagree": 0, "too_close_to_tell": 1}, "mean_difference": -7.25, "mean_absolute_difference_as_percent_of_the_mean_size": 10.3, "mean_absolute_difference_in_changes_between_members_as_percent_of_their_mean_size": 18.3}, "CCSD(T) against ωB97M-V": {"on_each_member's_sign": {"agree": 2, "disagree": 0}, "on_each_pair's_order": {"agree": 1, "disagree": 0}, "mean_difference": 7.45, "mean_absolute_difference_as_percent_of_the_mean_size": 10.5, "mean_absolute_difference_in_changes_between_members_as_percent_of_their_mean_size": 6.2}}}]}